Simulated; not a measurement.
{"series": "Diffusion of P in place of Al, with one Al vacancy, along grain boundaries of RhAl (CsCl type)", "what_changes": "the boundary", "about": "These values are gathered from the members' own records, and the series may have further members that aren't given here. A pair of members is compared in the methods that have both. The methods disagree on it if two put it in opposite orders, each by more than any stated margin, and it's otherwise too close to tell if one is within that margin. Signs are counted likewise. A percentage is null where the mean size is within the margin. Agreement between methods doesn't show that they're right.", "quantities": [{"quantity": "migration barrier in the easiest direction, in eV", "methods_and_checks": ["r²SCAN forms and saddles in the DFT code, from a learned potential's search, with the other methods as single points on those structures, scaled to their own lattices. They're at 0 K, with one defect in a small periodic cell. Each migration barrier counts from the lowest state in its own cell, so a boundary that binds the mover can have a higher one than the crystal and still carry more. A migration barrier leaves out the cost of forming the defect. Antisites weren't sought beside a guest, while one of the host's own defects stands for any small group that was found with that atom less or more. Too few measurements could be compared to pass or fail our migration barriers in conducting compounds. The mean error of r²SCAN was 1.56 eV for 3 loosely measured activation energies of guests in films of TiN (205% of their size, with all of ours too high). Such measurements disagree widely, and a film may have open gaps between its grains."], "members": [{"member": "Σ3 (112)[1-10] symmetric tilt boundary", "r²SCAN": 2.29, "PBEsol": 2.07, "RPBE": 1.97}, {"member": "Σ5 (310)[001] symmetric tilt boundary", "r²SCAN": 1.63, "PBEsol": 1.57, "RPBE": 1.43}, {"member": "Σ3 (111)[1-10] symmetric tilt boundary", "r²SCAN": 1.64, "PBEsol": 1.74, "RPBE": 1.46}], "agreement": {"margin": 0.05, "all methods": {"on_each_member's_sign": {"agree": 3, "disagree": 0}, "on_each_pair's_order": {"agree": 2, "disagree": 0, "too_close_to_tell": 1}}, "PBEsol against r²SCAN": {"on_each_member's_sign": {"agree": 3, "disagree": 0}, "on_each_pair's_order": {"agree": 2, "disagree": 0, "too_close_to_tell": 1}, "mean_difference": -0.06, "mean_absolute_difference_as_percent_of_the_mean_size": 6.8, "mean_absolute_difference_in_changes_between_members_as_percent_of_their_mean_size": 48.5}, "RPBE against r²SCAN": {"on_each_member's_sign": {"agree": 3, "disagree": 0}, "on_each_pair's_order": {"agree": 2, "disagree": 0, "too_close_to_tell": 1}, "mean_difference": -0.233, "mean_absolute_difference_as_percent_of_the_mean_size": 12.6, "mean_absolute_difference_in_changes_between_members_as_percent_of_their_mean_size": 21.2}}}, {"quantity": "segregation energy of the lowest state, in eV (negative where it's bound)", "methods_and_checks": ["r²SCAN forms and saddles in the DFT code, from a learned potential's search, with the other methods as single points on those structures, scaled to their own lattices. They're at 0 K, with one defect in a small periodic cell. Each migration barrier counts from the lowest state in its own cell, so a boundary that binds the mover can have a higher one than the crystal and still carry more. A migration barrier leaves out the cost of forming the defect. Antisites weren't sought beside a guest, while one of the host's own defects stands for any small group that was found with that atom less or more. Too few measurements could be compared to pass or fail our migration barriers in conducting compounds. The mean error of r²SCAN was 1.56 eV for 3 loosely measured activation energies of guests in films of TiN (205% of their size, with all of ours too high). Such measurements disagree widely, and a film may have open gaps between its grains. "], "members": [{"member": "Σ3 (112)[1-10] symmetric tilt boundary", "r²SCAN": -0.48, "PBEsol": -0.25, "RPBE": -0.34}, {"member": "Σ5 (310)[001] symmetric tilt boundary", "r²SCAN": -1.5, "PBEsol": -1.43, "RPBE": -1.35}, {"member": "Σ3 (111)[1-10] symmetric tilt boundary", "r²SCAN": -1.79, "PBEsol": -1.91, "RPBE": -1.65}], "agreement": {"margin": 0.05, "all methods": {"on_each_member's_sign": {"agree": 3, "disagree": 0}, "on_each_pair's_order": {"agree": 3, "disagree": 0}}, "PBEsol against r²SCAN": {"on_each_member's_sign": {"agree": 3, "disagree": 0}, "on_each_pair's_order": {"agree": 3, "disagree": 0}, "mean_difference": 0.06, "mean_absolute_difference_as_percent_of_the_mean_size": 11.1, "mean_absolute_difference_in_changes_between_members_as_percent_of_their_mean_size": 26.7}, "RPBE against r²SCAN": {"on_each_member's_sign": {"agree": 3, "disagree": 0}, "on_each_pair's_order": {"agree": 3, "disagree": 0}, "mean_difference": 0.143, "mean_absolute_difference_as_percent_of_the_mean_size": 11.4, "mean_absolute_difference_in_changes_between_members_as_percent_of_their_mean_size": 0.8}}}, {"quantity": "migration barrier in the easiest direction less the perfect crystal's, in eV", "methods_and_checks": ["r²SCAN forms and saddles in the DFT code, from a learned potential's search, with the other methods as single points on those structures, scaled to their own lattices. They're at 0 K, with one defect in a small periodic cell. Each migration barrier counts from the lowest state in its own cell, so a boundary that binds the mover can have a higher one than the crystal and still carry more. A migration barrier leaves out the cost of forming the defect. Antisites weren't sought beside a guest, while one of the host's own defects stands for any small group that was found with that atom less or more. Too few measurements could be compared to pass or fail our migration barriers in conducting compounds. The mean error of r²SCAN was 1.56 eV for 3 loosely measured activation energies of guests in films of TiN (205% of their size, with all of ours too high). Such measurements disagree widely, and a film may have open gaps between its grains."], "members": [{"member": "Σ3 (112)[1-10] symmetric tilt boundary", "r²SCAN": -0.14, "PBEsol": -0.28, "RPBE": -0.16}, {"member": "Σ5 (310)[001] symmetric tilt boundary", "r²SCAN": -0.81, "PBEsol": -0.77, "RPBE": -0.7}, {"member": "Σ3 (111)[1-10] symmetric tilt boundary", "r²SCAN": -0.8, "PBEsol": -0.6, "RPBE": -0.67}], "agreement": {"margin": 0.05, "all methods": {"on_each_member's_sign": {"agree": 3, "disagree": 0}, "on_each_pair's_order": {"agree": 2, "disagree": 0, "too_close_to_tell": 1}}, "PBEsol against r²SCAN": {"on_each_member's_sign": {"agree": 3, "disagree": 0}, "on_each_pair's_order": {"agree": 2, "disagree": 0, "too_close_to_tell": 1}, "mean_difference": 0.0333, "mean_absolute_difference_as_percent_of_the_mean_size": 21.7, "mean_absolute_difference_in_changes_between_members_as_percent_of_their_mean_size": 50.7}, "RPBE against r²SCAN": {"on_each_member's_sign": {"agree": 3, "disagree": 0}, "on_each_pair's_order": {"agree": 2, "disagree": 0, "too_close_to_tell": 1}, "mean_difference": 0.0733, "mean_absolute_difference_as_percent_of_the_mean_size": 14.9, "mean_absolute_difference_in_changes_between_members_as_percent_of_their_mean_size": 22.4}}}, {"quantity": "activation energy of that mover's dilute flux in the easiest direction less the perfect crystal's, in eV (with the segregation energy counted)", "methods_and_checks": ["r²SCAN forms and saddles in the DFT code, from a learned potential's search, with the other methods as single points on those structures, scaled to their own lattices. They're at 0 K, with one defect in a small periodic cell. Each migration barrier counts from the lowest state in its own cell, so a boundary that binds the mover can have a higher one than the crystal and still carry more. A migration barrier leaves out the cost of forming the defect. Antisites weren't sought beside a guest, while one of the host's own defects stands for any small group that was found with that atom less or more. Too few measurements could be compared to pass or fail our migration barriers in conducting compounds. The mean error of r²SCAN was 1.56 eV for 3 loosely measured activation energies of guests in films of TiN (205% of their size, with all of ours too high). Such measurements disagree widely, and a film may have open gaps between its grains. "], "members": [{"member": "Σ3 (112)[1-10] symmetric tilt boundary", "r²SCAN": -0.62, "PBEsol": -0.52, "RPBE": -0.5}, {"member": "Σ5 (310)[001] symmetric tilt boundary", "r²SCAN": -2.31, "PBEsol": -2.2, "RPBE": -2.05}, {"member": "Σ3 (111)[1-10] symmetric tilt boundary", "r²SCAN": -2.58, "PBEsol": -2.51, "RPBE": -2.32}], "agreement": {"margin": 0.05, "all methods": {"on_each_member's_sign": {"agree": 3, "disagree": 0}, "on_each_pair's_order": {"agree": 3, "disagree": 0}}, "PBEsol against r²SCAN": {"on_each_member's_sign": {"agree": 3, "disagree": 0}, "on_each_pair's_order": {"agree": 3, "disagree": 0}, "mean_difference": 0.0933, "mean_absolute_difference_as_percent_of_the_mean_size": 5.1, "mean_absolute_difference_in_changes_between_members_as_percent_of_their_mean_size": 2.0}, "RPBE against r²SCAN": {"on_each_member's_sign": {"agree": 3, "disagree": 0}, "on_each_pair's_order": {"agree": 3, "disagree": 0}, "mean_difference": 0.213, "mean_absolute_difference_as_percent_of_the_mean_size": 11.6, "mean_absolute_difference_in_changes_between_members_as_percent_of_their_mean_size": 7.1}}}]}